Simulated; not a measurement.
{"reaction": "TiCpCl3 + BH3 → TiHCpCl2 + BH2Cl", "what": "Exchange of ligands in the gas: Cl on Ti changes places with H on the B of BH3.", "abbreviations": {"Cp": "cyclopentadienyl, C5H5"}, "about": "One reaction of two uncharged molecules in the gas. The first is a precursor for atomic layer or chemical vapour deposition, a fragment of one or the product of its earlier exchanges, and the other a co-reactant, etchant, by-product or radical that it may meet. Such reactions run where doses overlap, and are only analogues of those on a surface. The reaction was listed by rule, so the same pair may react faster in another way, and its molecules may never have been made. Each is taken as a monomer, though some, such as BH3 and many of Al's, dimerise. Formulas show which atoms are joined, and no multiple bonds.", "method": {"program": "PySCF 2.15.1, in Gaussian basis sets with density fitting. Elements beyond Kr have scalar-relativistic core potentials, and lighter ones no relativity.", "search": "The learned potential OrbMol-v2 searched each molecule's shapes, conformers and spins. It sought the path from random guesses with the bonds half made, and by drawing the free molecules together, and followed each saddle down on both sides. Isomers of one complex are taken to interconvert freely.", "structures": "The lowest few forms of each molecule and the lowest path's saddles were relaxed in ωB97X-D3(BJ), in def2-TZVP with def2-SVP on C and H. So were that path's intermediates, and the reactants' complex and the deepest one where the potential binds them by over 34 kJ/mol, in one whole spin. That functional also gave the harmonic vibrations (by finite differences), the dipoles, the Mayer bond orders and the Hirshfeld charges, whose free atoms are spherical, spin-restricted Hartree–Fock ones.", "energies": "Single points on those structures in def2-TZVPD, with no counterpoise correction. ωB97M-V is the main method, and each molecule has the spin that is lowest in it. Open shells are unrestricted, and so is a singlet saddle, pair's complex or molecule with a partly filled d shell, where ωB97X-D3(BJ) finds that lower. Those states were tested for stability only in that functional, from which the others start. The d⁰ molecules of Cr, Ru and Os were tested too, unless a doubt says otherwise, but are taken as open shells only where all four functionals prefer that by 8 kJ/mol or more, since exact exchange favours it. Other singlet molecules are restricted and untested. r²SCAN has no exact exchange, and usually puts barriers too low. Spin–orbit coupling is left out, but for the levels of free O, OH and halogen atoms, which are from separate first-order PBE0 runs in our DFT code.", "CCSD(T)": "On restricted Hartree–Fock orbitals with a frozen core, in def2-TZVPP, plus MP2's change on going to def2-QZVPP. It isn't extrapolated to a complete basis. Transition metals' outer s and p shells, and the d shells of Ga to Br and In to I, are correlated in these valence bases with no counterpoise correction, which overbinds their saddles and complexes (by up to 26 kJ/mol, or 39%, in a few tests in MP2).", "thermal_terms": "Ideal gases at 1 bar, of rigid rotors with unscaled harmonic vibrations, each in one conformer. The entropy of modes under about 100 cm⁻¹ is damped by Grimme's formula. All the methods share these terms.", "rates": "Transition-state theory from the free reactants over each saddle, with Eckart's tunnelling. That is in series with their meeting, as hard spheres 5 Å across, and with the products' parting, by detailed balance with such a meeting (or for a single product, with its falling apart at kT/h). They're forward rates, in the limit of high pressure, with any complex in a steady state. An error of 10 kJ/mol changes one eightfold at 300 °C. The shared entropies' error can be tenfold too, and isn't in the spread."}, "known_errors": ["Against measurements on small molecules, ωB97M-V missed three of our five marks. Its reaction enthalpies are off by 7 kJ/mol on average (8%) in 27 cases with no transition metal, which passed, and by 20 (24%) in 14 with one, which missed. Its 16 rates of abstraction are off threefold on average, which passed. Its 12 other rates are off twentyfold, and their changes between like cases by 106%, which missed. The worst are its only two of transition metals: Ti(NMe2)4 with NH3 is ten million times too slow, for no known reason, and Fe(CO)4 with H2, which changes spin, 20,000 times too fast. Its 20 activation energies are off by 7 kJ/mol (42%), which missed. In that order CCSD(T), which lacks that Ti case, is off by 6%, 16%, elevenfold, eightfold and 21%. Four more cases have no calculated rate. Nearly all the rates are of silanes and germanes, and none is of Mo, W, Ru, Rh or Ir, nor of an exchange between centres, a silylation, an addition to an oxo or a transfer of O.", "In 47 random cases with a rate, most of them small, a separate search from other random starts gave one over ten times higher in 1 (2%), by 300,000 times, and over ten times lower in 2.", "DFT refines only the potential's lowest saddle for a stage, unless that fails. "], "molecules": {"TiCpCl3": {"spin": "singlet", "reacting_bonds": ["Ti–Cl 2.21 Å, order 1.14"], "dipole_D": 4.82, "symmetry_number": 1}, "BH3": {"spin": "singlet", "reacting_bonds": ["B–H 1.20 Å, order 0.98"], "charges_e": ["B +0.18"], "dipole_D": 0.0, "symmetry_number": 6}, "TiHCpCl2": {"spin": "singlet", "reacting_bonds": ["Ti–H 1.65 Å, order 0.93"], "dipole_D": 4.17, "symmetry_number": 1}, "BH2Cl": {"spin": "singlet", "reacting_bonds": ["B–Cl 1.74 Å, order 1.32"], "charges_e": ["B +0.17"], "dipole_D": 0.64, "symmetry_number": 2}}, "reaction_enthalpy_at_298_K_kJ_mol": {"ωB97M-V": 42.6, "PW6B95-D3(BJ)": 52.0, "PBE0-D3(BJ)": 50.7, "r²SCAN-D4": 60.6, "CCSD(T)": 53.7, "range": "18.0 kJ/mol, 35% of their mean size", "signs": "agree"}, "of_which_zero_point_kJ_mol": 1.1, "reaction_entropy_at_298_K_J_mol_K": 5.6, "ωB97M-V_reaction_free_energy_at_1_bar_kJ_mol": {"100 °C": 40.5, "200 °C": 40.1, "300 °C": 39.7, "400 °C": 39.4}, "paths": [{"whole_spin": "singlet", "tries": 88, "path": "The lowest found. A lower one may exist.", "stages": [{"no_barrier": "On the potential the free reactants can fall together into an intermediate with both the old and the new bonds with no barrier. ωB97X-D3(BJ) single points at 22 places on that approach, from +3 to -68 kJ/mol over those molecules in their lowest spins, show none over 4 kJ/mol, though one between two of them wouldn't show, and that functional and basis tend to bind more than ωB97M-V does."}, {"no_barrier": "On the potential the free products can fall together into an intermediate with both the old and the new bonds with no barrier. ωB97X-D3(BJ) single points at 24 places on that approach, from +3 to -125 kJ/mol over those molecules in their lowest spins, show none over 4 kJ/mol, though one between two of them wouldn't show, and that functional and basis tend to bind more than ωB97M-V does."}], "lowest_complexes_found": [{"what": "the products' complex", "enthalpy_over_the_free_reactants_at_298_K_kJ_mol": {"ωB97M-V": -59.3, "PW6B95-D3(BJ)": -70.7, "PBE0-D3(BJ)": -78.8, "r²SCAN-D4": -69.2, "range": "19.5 kJ/mol, 28% of their mean size", "signs": "agree"}, "entropy_at_298_K_J_mol_K": -173.7, "parting": ["Ti–Cl 3.76 Å, order 0.04", "B–H 1.27 Å, order 0.58"], "forming": ["Ti–H 1.85 Å, order 0.36", "B–Cl 1.81 Å, order 1.12"], "other_bonds_between_the_two": ["Ti–B 2.33 Å, order 0.47", "Ti–H 1.85 Å, order 0.36"], "charge_on_the_first_reactants_atoms_e": 0.13}, {"what": "an intermediate with both the old and the new bonds", "enthalpy_over_the_free_reactants_at_298_K_kJ_mol": {"ωB97M-V": -51.1, "PW6B95-D3(BJ)": -62.4, "PBE0-D3(BJ)": -66.5, "r²SCAN-D4": -59.3, "range": "15.4 kJ/mol, 26% of their mean size", "signs": "agree"}, "entropy_at_298_K_J_mol_K": -167.8, "parting": ["Ti–Cl 2.40 Å, order 0.66", "B–H 1.26 Å, order 0.58"], "forming": ["Ti–H 1.87 Å, order 0.36", "B–Cl 1.91 Å, order 0.74"], "other_bonds_between_the_two": ["Ti–B 2.63 Å, order 0.23"], "charge_on_the_first_reactants_atoms_e": 0.21}, {"what": "the reactants' complex", "enthalpy_over_the_free_reactants_at_298_K_kJ_mol": {"ωB97M-V": -26.2, "PW6B95-D3(BJ)": -31.5, "PBE0-D3(BJ)": -33.4, "r²SCAN-D4": -30.4, "range": "7.2 kJ/mol, 24% of their mean size", "signs": "agree"}, "entropy_at_298_K_J_mol_K": -145.2, "parting": ["Ti–Cl 2.27 Å, order 0.91", "B–H 1.20 Å, order 0.96"], "forming": ["Ti–H 3.24 Å, order 0.00", "B–Cl 2.21 Å, order 0.43"], "charge_on_the_first_reactants_atoms_e": 0.27}]}], "rates": {"no_saddle": "The methods enter only by the reaction's free energy, so their agreement says nothing of the rate's error.", "°C": [100, 200, 300, 400], "log10_rate_constant_cm3_per_molecule_and_s": {"ωB97M-V": [-15.1, -13.8, -13.0, -12.4], "PW6B95-D3(BJ)": [-16.4, -14.9, -13.8, -13.1], "PBE0-D3(BJ)": [-16.2, -14.7, -13.7, -13.0], "r²SCAN-D4": [-17.6, -15.8, -14.6, -13.8], "CCSD(T)": [-16.7, -15.1, -14.0, -13.2], "range": [2.5, 2.0, 1.6, 1.4]}, "ωB97M-V_log10_chance_per_collision": [-5.9, -4.7, -3.9, -3.3], "ωB97M-V_limited_at_300_°C_by": "the products' parting, so this is only a ceiling, and the need to line up can make the real rate far lower"}, "run_times": ["search over shapes, conformers and spins, with the learned potential OrbMol-v2, 4 runs (4 to 14 atoms): 12 to 65 s each on 4 vCPUs (AMD EPYC).", "ωB97X-D3(BJ) relaxations and vibrations, and single points in four functionals, in PySCF, 2 runs (14 atoms): 940 to 995 s each on 8 vCPUs (AMD EPYC).", "ωB97X-D3(BJ) relaxations and vibrations, and single points in four functionals, in PySCF, 2 runs (4 atoms): 14 to 18 s each on 4 vCPUs (AMD EPYC).", "search for a reaction's path, with the learned potential OrbMol-v2 (18 atoms): 681 s on 16 vCPUs (AMD EPYC).", "ωB97X-D3(BJ) single points along a path, in PySCF, 2 runs (18 atoms): 471 to 578 s each on 8 vCPUs (AMD EPYC).", "ωB97X-D3(BJ) relaxation of a complex, its vibrations, and single points in four functionals, in PySCF, 3 runs (18 atoms): 1,702 to 2,069 s each on 8 vCPUs (AMD EPYC).", "CCSD(T) in a triple-zeta basis, and MP2 in that and a quadruple-zeta one, in PySCF (14 atoms): 2,905 s on 32 vCPUs (AMD EPYC).", "CCSD(T) in a triple-zeta basis, and MP2 in that and a quadruple-zeta one, in PySCF, 2 runs (4 atoms): 5 to 42 s each on 4 vCPUs (AMD EPYC).", "CCSD(T) in a triple-zeta basis, and MP2 in that and a quadruple-zeta one, in PySCF (14 atoms): 2,395 s on 16 vCPUs (AMD EPYC)."]}